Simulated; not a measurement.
{"formula": "NaSiON", "space_group": "Pca2_1", "property": "Bader charges", "method": {"name": "r²SCAN, with Bader's analysis of the density", "program": "our DFT code", "known_error": "In our tests on over 100 crystals, our DFT code's and VASP's mean charges of an element differed by 0.01 e in the median, and by about 0.3 e at most, in perchlorates, where our DFT code's match a calculation with all the electrons."}, "notes": ["A Bader charge is not an oxidation state: in a salt it's usually smaller, and in an alloy it also counts how the atoms share the space.", "Our own script averages the atoms' charges, and gives any maximum of the density on a bond between two like atoms of a non-metal or metalloid to those atoms.", "The remaining notes are on the crystal's structure and ground state.", "The gap in r²SCAN is typically 20 to 30% too narrow, by our tests."], "values": {"mean_charges_e": {"Na": 0.87, "Si": 3.22, "O": -1.67, "N": -2.43}, "mean_basin_volumes_Å3": {"Na": 8.4, "Si": 3.1, "O": 19.0, "N": 15.6}}, "structure": {"cell": {"a": 5.331, "b": 7.177, "c": 4.813}, "sites": [["Na", "4a", 0.0593, 0.1318, 0], ["Si", "4a", 0.0866, 0.6045, 0.0377], ["O", "4a", 0.0026, 0.8171, 0.9895], ["N", "4a", 0.1203, 0.5565, 0.3915]], "relaxed_in": "r²SCAN", "starting_structure": "a guess, made by putting other elements into another crystal's structure, and relaxing or resizing it with learned potentials"}, "ground_state": {"method": "r²SCAN", "program": "our DFT code", "energy_above_hull_meV_per_atom": 0, "magnetic_order": "none"}, "run_times": {"this_property": ["Our DFT code, r²SCAN single point with Bader charges (16 atoms, 216 k-points): 40 s on 4 vCPUs (Intel Xeon)."]}}